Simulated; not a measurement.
{"film": "amorphous In–Ga–Zn oxide (In:Ga:Zn = 1:4:1)", "defect": "one added F", "series": "Added F atoms in amorphous In–Ga–Zn oxide (In:Ga:Zn = 1:4:1), from site to site", "method": "Plane-wave PAW DFT in our DFT code, at the one k-point (¼, ¼, ¼) and at the film's own fixed lattice. r²SCAN found the structures, with the middle of a smooth cutoff at 330 eV in the searches and then at 540 eV. HSE06, DD-PBE0 and HISS are single points at those structures, at 510 eV. DD-PBE0 has 1/ε∞ = 0.294 of exact exchange, by the film's calculated ε∞, and HISS is a double range-separated hybrid. An even number of electrons was relaxed without spin, and then tested for a lower magnetic state in r²SCAN, but not in the hybrids. \"HSE06, relaxed\" is no single point, but has each structure converged again in HSE06. At each charge DFT relaxed starting structures about the site. Where a first round of those gave a form of the wanted sort, with an even number of electrons, a learned potential proposed more. The lowest form of that sort was taken, which needn't be the lowest in the cell. Where hops were searched, it then settled, step by step, into any lower minimum that it reaches with its charge kept, either over less than 0.2 eV or, if that minimum is no hop away, by a way no higher than its lowest hop. The film wasn't annealed about it. Only the ion F⁻ was searched, between the film's atoms or in the place of an O that it pushes out. The first starts lay within about 3.5 Å of the chosen O, and were followed wherever they relaxed to. A hop moves the defect by over 1.5 Å, or changes which anions are bonded to each other. It keeps its charge all the way, and in r²SCAN has a barrier back of at least 0.15 eV. Ways on which the charge leaves for a band weren't aimed at, and don't count. A move of under 2.5 Å counts only if the ion both loses a metal and gains one. Changing places with an O was hardly searched. A hop may only cross the void that it's in, and leaving that can take several times as much, so the lowest doesn't show how mobile it is. A hop's barrier is r²SCAN's highest saddle over the start, with no zero-point energy or correction for images. Where it has several, those within 0.1 eV of that one were tested too, and some lower ones, as where its prefactor is large. Its rate adds the waiting time over any of them that lengthens the wait by a quarter or more in some method. An untested one may still be the slowest. A rate is along that one way, and counts no time in any minimum but the start. A hop's end may fall further. A single hop may be undone, so these aren't the activation energies of diffusion. Climbing-image nudged elastic bands (NEBs) ran towards the likeliest neighbouring minima. A saddle was sought at each hump, and any that converged was relaxed down both sides, until saddles, or NEBs with no hump, joined the two ends, or a few rounds had run. The lowest hops found are given, with each sort of end in turn. Rates are from harmonic transition-state theory with quantum modes and no thermal expansion, times Skodje and Truhlar's tunnelling factor for a parabolic barrier. A prefactor is one saddle's rate divided by exp(−barrier/kT), so it includes the zero-point energy, which the barrier leaves out. Every method's rate has r²SCAN's prefactor, in which any other mode within 15 cm⁻¹ of zero counts as 15. The modes are the whole cell's, at the lower cutoff. Structures and charges are r²SCAN's. A way that was still unjoined after a few rounds of NEBs was dropped, unless those put it under every joined hop, in which case more were run. In, Ga and Zn count as bonded to O, F or N within 2.65, 2.35 and 2.5 Å, and to Cl within 0.35 more. Two anions are bonded within 2.1 Å, or 2.3 with Cl. A metal's count of O leaves out an added O₂. Its bond to O is broken or made if it passes that length by 0.15 Å on both sides.", "film's_making": "The film is modelled by 8 cubic, periodic and stoichiometric cells of 174 atoms, with no surface and no hydrogen of their own. A learned potential cooled each from a melt, at 10 K/ps from 1,900 to 700 K, at no pressure. r²SCAN relaxed the cells to zero pressure, though a cube keeps a shear stress of about 1 GPa, and aged them: it put a vacancy (neutral, and +2) or a proton at each O, or a hydride beside each metal atom, relaxed, undid that and relaxed again, and kept any form that was over 0.04 eV lower with no O–O or metal–metal bond. A wider search can still find lower ones. A sputtered or ALD film isn't made so, and its structure may differ.", "known_errors": "At 14 sites of seven such defects in two compositions, r²SCAN's search was repeated with about twice the starts and paths. Two, of F and Cl in an O's place, found lower starts and hadn't ended. Of the others' 14 lowest barriers, eight stayed within 0.05 eV, and six fell, by 3 to 23%, so a lower hop is often missed. Converged again in cells four times as large, in r²SCAN at the lower cutoff, 13 barriers moved by 0.06 eV (root mean square; 4% of their mean), and one of them by about 20%. Another, which moves 26 atoms, didn't converge there. At the same structures, 94 r²SCAN barriers, none of them O₂'s, differed in VASP by 0.05 eV (root mean square; 4% of their mean), and the oxide ion's by 9%. Against the RPA at the same structures, 131 barriers of F, Cl, N₂ and the oxide ion differed by 8% in r²SCAN, 4% in HSE06, 5% in DD-PBE0 and 14% in HISS (root mean squares, over their mean of 1.3 eV). These defects' prefactors weren't tested, and nor was the harmonic approximation.", "lab_check": "We know of no measured barrier or rate that is surely this defect's, so these values are unchecked.", "cell": {"atoms": "In12 Ga48 Zn12 O102", "side_Å": 12.8, "film's_density_g/cm³": 5.53}, "site": "cell 8, site 91, an O that was chosen at random, apart from its cell's others", "charges": [{"charge": "−1", "start": {"it_is": "a fluoride ion", "its_anions": [{"atom": "F", "its_metals_(and_how_many_O_each_has)": "In at 2.19 Å (4 O), In at 2.21 Å (5 O)", "Bader_charge_e": -0.81}]}, "search": "21 relaxations at neighbouring places, 27 NEBs and 19 saddles, some of which may be the same", "hops": [{"hop": "F moves to another place", "its_move_Å": 3.46, "its_metals": {"kept": "In", "lost": "In", "gained": "Zn"}, "saddles_on_the_way": 1, "film's_change": {"furthest_move": "F by 3.46 Å", "move_over_0.5_Å": "1 F and 2 O", "bonds_broken": "1 Ga–O", "bonds_made": "3 Ga–O"}, "saddle": {"its_unstable_mode_moves_most": "F", "its_anions": [{"atom": "F", "its_metals_(and_how_many_O_each_has)": "In at 2.02 Å (4 O), Zn at 2.24 Å (4 O)", "Bader_charge_e": -0.77}], "atoms_within_3.5_Å_of_the_moving_F_xyz": "F 0.00 0.00 0.00; In 0.47 -1.93 -0.35; Zn -0.20 0.44 -2.19; O 1.57 -0.55 -1.82; O -0.27 2.17 -1.32; O -0.29 -1.93 1.69; O -2.20 0.52 1.27; Ga -1.83 -1.05 2.12; O -2.03 -0.43 -2.18; O 0.36 2.52 1.62; Ga -1.43 2.16 1.69; O 2.83 1.52 0.08; In 1.36 2.93 -0.33; O -1.30 -2.97 -0.77; Ga 3.15 0.23 -1.17", "imaginary_wavenumber_cm⁻¹": 73}, "end": {"it_is": "a fluoride ion", "its_anions": [{"atom": "F", "its_metals_(and_how_many_O_each_has)": "Zn at 2.02 Å (4 O), In at 2.03 Å (4 O)", "Bader_charge_e": -0.77}]}, "end_over_the_start_eV": {"r²SCAN": 1.21, "HSE06": 1.19, "DD-PBE0": 1.2, "HISS": 1.27, "HSE06, relaxed": 1.19}, "barrier_eV": {"r²SCAN": 1.41, "HSE06": 1.39, "DD-PBE0": 1.41, "HISS": 1.49, "HSE06, relaxed": 1.39}, "barrier's_range_across_methods": {"eV": 0.1, "percent_of_their_mean": 7}, "zero-point_change_eV": 0.01, "rates": {"100 °C": {"prefactor_THz": 2.6, "log10_of_the_rate_per_second": {"r²SCAN": -6.6, "HSE06": -6.4, "DD-PBE0": -6.7, "HISS": -7.7, "HSE06, relaxed": -6.4}, "range_in_decades": 1.3}, "250 °C": {"prefactor_THz": 2.7, "log10_of_the_rate_per_second": {"r²SCAN": -1.1, "HSE06": -1.0, "DD-PBE0": -1.2, "HISS": -1.9, "HSE06, relaxed": -1.0}, "range_in_decades": 0.9}, "400 °C": {"prefactor_THz": 2.8, "log10_of_the_rate_per_second": {"r²SCAN": 1.9, "HSE06": 2.0, "DD-PBE0": 1.9, "HISS": 1.3, "HSE06, relaxed": 2.0}, "range_in_decades": 0.7}}}, {"hop": "F moves to another place", "its_move_Å": 3.51, "its_metals": {"kept": "none", "lost": "In2", "gained": "InGaZn"}, "saddles_on_the_way": 2, "film's_change": {"furthest_move": "F by 3.51 Å", "move_over_0.5_Å": "1 F and 5 O", "bonds_broken": "1 In–O, 1 Ga–O and 1 Zn–O", "bonds_made": "3 Ga–O"}, "saddle": {"its_unstable_mode_moves_most": "F", "its_anions": [{"atom": "F", "its_metals_(and_how_many_O_each_has)": "Ga at 2.05 Å (4 O), Zn at 2.10 Å (5 O), In at 2.16 Å (6 O)", "Bader_charge_e": -0.8}], "atoms_within_3.5_Å_of_the_moving_F_xyz": "F 0.00 0.00 0.00; Ga -0.56 -0.07 -1.97; Zn 0.00 2.06 0.42; In 1.16 -1.76 0.46; O 0.25 -1.73 -1.56; O -0.89 1.68 -1.38; O 1.80 -0.16 1.78; O -0.61 1.31 2.18; O -0.39 -1.74 2.11; Ga 0.34 -0.17 3.06; O 0.44 0.66 -3.40", "imaginary_wavenumber_cm⁻¹": 122}, "end": {"it_is": "a fluoride ion", "its_anions": [{"atom": "F", "its_metals_(and_how_many_O_each_has)": "Zn at 2.12 Å (5 O), Ga at 2.25 Å (4 O), In at 2.44 Å (6 O)", "Bader_charge_e": -0.82}]}, "end_over_the_start_eV": {"r²SCAN": 0.94, "HSE06": 0.99, "DD-PBE0": 1.05, "HISS": 1.23}, "barrier_eV": {"r²SCAN": 1.81, "HSE06": 1.88, "DD-PBE0": 1.93, "HISS": 2.13, "HSE06, relaxed": 1.88}, "barrier's_range_across_methods": {"eV": 0.32, "percent_of_their_mean": 16}, "zero-point_change_eV": -0.04, "rates": {"100 °C": {"prefactor_THz": 3.2, "log10_of_the_rate_per_second": {"r²SCAN": -12.0, "HSE06": -12.8, "DD-PBE0": -13.6, "HISS": -16.3, "HSE06, relaxed": -12.8}, "range_in_decades": 4.3}, "250 °C": {"prefactor_THz": 2.5, "log10_of_the_rate_per_second": {"r²SCAN": -5.1, "HSE06": -5.7, "DD-PBE0": -6.2, "HISS": -8.1, "HSE06, relaxed": -5.7}, "range_in_decades": 3.1}, "400 °C": {"prefactor_THz": 2.3, "log10_of_the_rate_per_second": {"r²SCAN": -1.2, "HSE06": -1.7, "DD-PBE0": -2.1, "HISS": -3.6, "HSE06, relaxed": -1.7}, "range_in_decades": 2.4}}, "notes": ["At the end, relaxing in HSE06 led to another structure, with a move of 1.2 Å, so that has no value."]}], "barriers_of_the_other_hops_that_were_found,_in_r²SCAN_at_the_lower_cutoff_eV": [2.04, 2.46, 2.49, 2.66]}], "note_on_the_runs": "A run of rough relaxations has up to four, with the time of all and the steps of the longest.", "run_times": ["rough r²SCAN relaxations of a search, in our DFT code, 6 runs (175 atoms): 231 to 669 s each on 4 vCPUs (AMD EPYC, AMD EPYC 9755, Intel Xeon).", "rough r²SCAN bands, with their saddles and descents, in our DFT code, 27 runs (175 atoms): 423 to 4,207 s each on 4 vCPUs (AMD EPYC, AMD EPYC 9755, Intel Xeon).", "r²SCAN saddle search and single point, in our DFT code, 2 runs (175 atoms): 247 to 277 s each on 8 vCPUs (AMD EPYC, AMD EPYC 9755).", "single points in HSE06, DD-PBE0, HISS, with the search for lower states, in our DFT code, 4 runs (175 atoms): 39 s each on one H100.", "HSE06 saddle search and single point, in our DFT code, 2 runs (175 atoms): 27 to 29 s each on one H100.", "r²SCAN relaxation and single point, in our DFT code, 2 runs (175 atoms): 273 to 280 s each on 8 vCPUs (AMD EPYC 9755).", "HSE06 relaxation and single point, in our DFT code, 2 runs (175 atoms): 23 to 27 s each on one H100.", "the whole cell's rough r²SCAN force constants, by finite differences, in our DFT code, 3 runs (175 atoms): 215 to 216 s each on one H100."]}